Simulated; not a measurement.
{"property": "how strain changes a point defect's energies", "host": "zinc-blende AlAs", "formula": "AlAs", "defect": "Sc on a site of Al", "symbol": "Sc_Al", "method": "Plane-wave PAW DFT, in a supercell of 256 sites with one k-point away from Γ, Gaussian smearing of 0.01 eV and no symmetry, at 0 K and without vibrations, dispersion or spin–orbit coupling. Each charge starts from its own lowest site, structure and spin, which a search of many sites, rebonded shapes and random moves had found in r²SCAN and HSE06, without strain. HSE06 relaxed the atoms to 0.005 eV/Å without strain, and to 0.01 at each strain of the series. DD-r²SCAN and r²SCAN each moved the atoms again, without strain. Each method has its own lattice and elastic constants, and its cutoff's middle is 390 eV in HSE06, 450 eV in DD-r²SCAN and 450 eV in r²SCAN. DD-r²SCAN is a dielectric-dependent global hybrid on r²SCAN, whose 12.1% of exact exchange is the inverse of r²SCAN's optical permittivity. G₀W₀ gives only the slope of the host's gap, on r²SCAN's orbitals and lattice and among 6×6×6 k-points. Each relaxed cell was searched for lower electronic states. A strained one starts from the unstrained structure and magnetic order, so another form may come lower under strain. Dipoles come from the stress less the perfect supercell's, averaged over the defect's own symmetry.", "known_error": "Against measurements, and as a share of their mean size, HSE06 missed the volumes of 12 dopants in Si, Ge, GaAs and diamond by 20% on average, the pressure shifts of 16 levels in Si, Ge, GaAs and InP by 19%, and the traceless dipoles of 6 defects in Si and diamond by 26%, with every clear sign right. Most of those levels' shifts are largely the band's own. No other host was checked, and so no oxide or nitride.", "definitions": "Strain and stress are positive in tension. The conventional cell's a lies along x and its b in the plane of x and y, and tensors are listed as xx, yy, zz, yz, xz and xy. The elastic dipole is minus the formation energy's slope in the strain, with the atoms' chemical potentials fixed. The relaxation volume is that energy's slope in the pressure, where 1 Å³ is 6.24 meV/GPa. It's the crystal's change of volume at a fixed number of sites. An atom's listed neighbours are only its nearest, and may leave out bonds that are over about a tenth longer. Under biaxial strain the crystal is a film on the named plane with a free face, and under uniaxial stress a bar along the named direction with free sides, both by linear elasticity.", "notes": [], "host_crystal": {"space_group": "F-43m", "a_b_c_Å": {"HSE06": [5.683, 5.683, 5.683], "DD-r²SCAN": [5.668, 5.668, 5.668], "r²SCAN": [5.679, 5.679, 5.679]}, "volume_per_atom_Å3": {"HSE06": 22.94, "DD-r²SCAN": 22.76, "r²SCAN": 22.89}, "bulk_modulus_GPa": {"HSE06": 76, "DD-r²SCAN": 78, "r²SCAN": 76}, "elastic_constants_in_HSE06_GPa": {"C11": 116, "C12": 55, "C44": 57}, "band_gap_eV": {"HSE06": 2.09, "DD-r²SCAN": 2.34, "r²SCAN": 1.81}, "gap_under_pressure_meV_per_GPa": {"HSE06": -21.4, "DD-r²SCAN": -18.2, "r²SCAN": -19.6, "G₀W₀": -13.2}}, "states": [{"charge": 0, "net_spin_μB": 0, "structure_in_HSE06": {"point_group_within_0.04_Å": "-43m", "in_words": "One Sc has 4 As at 2.60 Å, and lies on a site of Al, which in the perfect crystal has 4 neighbours at a mean 2.46 Å.", "nearest_atoms_Å": ["Sc 0.00 0.00 0.00", "As -1.50 -1.50 -1.50", "As 1.50 1.50 -1.50", "As 1.50 -1.50 1.50", "As -1.50 1.50 1.50"]}, "Bader_charges_and_volumes_in_HSE06": "Sc +1.74 e and 12.6 Å³; the perfect host's Al +2.07 e and 7.4 Å³; the perfect host's As -2.07 e and 38.5 Å³", "elastic_dipole_eV": {"HSE06": [5.1, 5.1, 5.1, 0.0, 0.0, 0.0], "DD-r²SCAN": [5.3, 5.3, 5.3, 0.0, 0.0, 0.0], "r²SCAN": [5.1, 5.1, 5.1, 0.0, 0.0, 0.0]}, "relaxation_volume_Å3": {"HSE06": 10.9, "DD-r²SCAN": 10.8, "r²SCAN": 10.7}, "slopes_of_the_formation_energy": {"meV_per_%_of_biaxial_strain": {"(0 0 1)": {"HSE06": -54, "DD-r²SCAN": -55, "r²SCAN": -53}}, "meV_per_%_of_strain_under_uniaxial_stress": {"[1 1 0]": {"HSE06": -26, "DD-r²SCAN": -27, "r²SCAN": -26}}}}], "agreement_of_the_methods": "Each of the defect's volumes and slopes has 3 methods. Of the 3 that aren't close to zero, they agree on every sign, and their range is a median 4% of the largest size.", "series_in_HSE06": {"hydrostatic_pressure": {"volume_change_%": [-1.5, 0.0, 1.5], "pressure_GPa": [1.17, 0.0, -1.1], "band_gap_eV": [2.066, 2.091, 2.114], "charge_0": {"change_in_formation_energy_meV": [78, 0, -76], "mean_distance_from_Sc_to_its_4_nearest_As_Å": [2.591, 2.602, 2.615]}}, "biaxial_strain_on_(0 0 1)": {"strain_%": [-2.0, -1.0, 0.0, 1.0, 2.0], "stress_GPa": [-2.53, -1.23, 0.0, 1.15, 2.24], "volume_change_per_unit_strain": 1.05, "band_gap_eV": [1.918, 2.006, 2.091, 1.98, 1.877], "charge_0": {"change_in_formation_energy_meV": [94, 51, 0, -57, -119], "mean_distance_from_Sc_to_its_4_nearest_As_Å": [2.587, 2.594, 2.602, 2.61, 2.619]}}, "uniaxial_stress_along_[1 1 0]": {"strain_%": [-1.0, 0.0, 1.0], "stress_GPa": [-1.19, 0.0, 1.14], "volume_change_per_unit_strain": 0.51, "band_gap_eV": [2.005, 2.091, 2.03], "charge_0": {"change_in_formation_energy_meV": [24, 0, -28], "mean_distance_from_Sc_to_its_4_nearest_As_Å": [2.598, 2.602, 2.606]}}}, "run_times": ["HSE06 relaxation and search for lower states of the perfect supercell, in the DFT code (256 atoms): 62 s on one H200.", "HSE06 relaxation and search for lower states, in the DFT code (256 atoms): 65 s on one H100.", "HSE06 relaxations and searches for lower states under strain of the perfect supercell, in the DFT code, 2 runs (256 atoms): 112 to 215 s each on one H200.", "HSE06 relaxations and searches for lower states under strain of the perfect supercell, in the DFT code (256 atoms): 128 s on one H100.", "HSE06 relaxations and searches for lower states under strain, in the DFT code (256 atoms): 462 s on one H100.", "DD-r²SCAN relaxation and search for lower states of the perfect supercell, in the DFT code (256 atoms): 93 s on one H100.", "DD-r²SCAN relaxation and search for lower states, in the DFT code (256 atoms): 86 s on one H100.", "r²SCAN relaxation and search for lower states of the perfect supercell, in the DFT code (256 atoms): 180 s on 32 vCPUs (AMD EPYC).", "r²SCAN relaxation and search for lower states, in the DFT code (256 atoms): 338 s on 32 vCPUs (AMD EPYC 9755)."]}